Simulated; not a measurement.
{"formula": "K2TeF6", "space_group": "P31c", "property": "orbital make-up of the electronic states", "method": {"name": "r²SCAN, with Löwdin's projections of the states", "program": "our DFT code", "known_error": "In our tests on 61 crystals, our DFT code and VASP agreed within 0.05 eV on a centre and 1 point on a share nine times in ten, but another choice of orbitals often changes a share by 10 to 60% of itself, and typically moves a centre by 0.1 eV, or by 0.3 for an early metal's d and 0.7 for a metal's p."}, "notes": ["Our DFT code projects the states on free atoms' orbitals, made orthogonal by Löwdin's method, and our own script averages over energy, so counts and shares are approximate.", "A shell's centre is the mean energy of the middle 80% of its filled states, over all its element's atoms, and its marks are the means around their 10% and 90% points. Its count includes its share of the bonds, so a formally empty shell has one too.", "What a shell has below the lowest energy that is counted, as in the 2s bands of N, O and F, is left out, so its count can be short.", "Energies are from the valence-band top, and states are counted down to −12 eV, or −17 for K 3p and Te 5s. A shell may have gaps between its marks, so its centre is a mean and needn't be a level. Weight in a distant band can pull a mark far out, and the centre too.", "The shares of the highest filled and the lowest empty state are means over any states that are degenerate with them. Those within 0.3 eV can differ, since a flatter band nearby can outweigh that state.", "The rest of the states lies in shells that aren't named, such as most elements' outer s, or in no orbital, as between the atoms. Most metals' empty p shells aren't projected on, so their neighbours' counts and shares take in part of that weight.", "These states are calculated without spin–orbit coupling, which would split Te 5p.", "The remaining notes are on the crystal's structure and ground state.", "The gap of a halide in r²SCAN is typically 25 to 35% too narrow, by our tests.", "With spin–orbit coupling a gap in r²SCAN is usually too narrow, so it needn't be nearer the real one than the gap without."], "values": {"filled_shells": {"K 3p": {"electrons_per_atom": 6.0, "centre_eV": -10.69, "lower_mark_eV": -11.0, "upper_mark_eV": -10.3}, "Te 5s": {"electrons_per_atom": 1.6, "centre_eV": -7.98, "lower_mark_eV": -10.6, "upper_mark_eV": 0.0}, "Te 5p": {"electrons_per_atom": 1.5, "centre_eV": -5.17, "lower_mark_eV": -5.7, "upper_mark_eV": -1.6}, "F 2p": {"electrons_per_atom": 5.7, "centre_eV": -3.02, "lower_mark_eV": -5.4, "upper_mark_eV": -1.7}}, "shares_within_0.3_eV_of_the_valence_band_top_percent": {"F 2p": 69, "Te 5s": 20, "Te 5p": 7, "the rest": 4}, "shares_within_0.3_eV_of_the_conduction_band_bottom_percent": {"Te 5p": 53, "F 2p": 23, "Te 5s": 6, "the rest": 19}, "shares_of_the_highest_filled_state_percent": {"F 2p": 69, "Te 5s": 22, "Te 5p": 7, "the rest": 2}, "shares_of_the_lowest_empty_state_percent": {"Te 5p": 52, "F 2p": 23, "Te 5s": 6, "the rest": 19}}, "structure": {"cell": {"a": 6.515, "c": 8.01}, "sites": [["K", "2a", 0, 0, 0], ["K", "2b", "1/3", "2/3", 0.2285], ["Te", "2b", "1/3", "2/3", 0.6941], ["F", "6c", 0.0599, 0.3119, 0.7545], ["F", "6c", 0.0845, 0.6111, 0.5318]], "relaxed_in": "r²SCAN", "starting_structure": "a guess, made by putting other elements into another crystal's structure, and relaxing or resizing it with learned potentials"}, "ground_state": {"method": "r²SCAN", "program": "our DFT code", "energy_above_hull_meV_per_atom": 0, "magnetic_order": "none"}, "notes_on_the_results": {"notes": ["The highest energy at which K 3p holds most of the states is −10.20 eV, with no empty range between that and the next filled states."]}, "run_times": {"this_property": ["Our DFT code, r²SCAN single point with density of states (18 atoms, 75 k-points, 700-point k-mesh for the density of states): 25 s on 16 vCPUs (AMD EPYC)."]}}